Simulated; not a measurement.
{"formula": "FrVP2S7", "space_group": "C2", "property": "orbital make-up of the electronic states", "method": {"name": "r²SCAN+rVV10, with Löwdin's projections of the states", "program": "our DFT code", "known_error": "In our tests on 61 crystals, our DFT code and VASP agreed within 0.05 eV on a centre and 1 point on a share nine times in ten, but another choice of orbitals often changes a share by 10 to 60% of itself, and typically moves a centre by 0.1 eV, or by 0.3 for an early metal's d and 0.7 for a metal's p."}, "notes": ["Our DFT code projects the states on free atoms' orbitals, made orthogonal by Löwdin's method, and our own script averages over energy, so counts and shares are approximate.", "A shell's centre is the mean energy of the middle 80% of its filled states, over all its element's atoms, and its marks are the means around their 10% and 90% points. Its count includes its share of the bonds, so a formally empty shell has one too.", "Energies are from the valence-band top, and states are counted down to −17 eV. A shell may have gaps between its marks, so its centre is a mean and needn't be a level. Weight in a distant band can pull a mark far out, and the centre too.", "The shares of the highest filled and the lowest empty state are means over any states that are degenerate with them. Those within 0.3 eV can differ, since a flatter band nearby can outweigh that state.", "The rest of the states lies in shells that aren't named, such as most elements' outer s, or in no orbital, as between the atoms. Most metals' empty p shells aren't projected on, so their neighbours' counts and shares take in part of that weight.", "The values leave out spin–orbit coupling.", "The remaining notes are on the crystal's structure and ground state.", "Nearly all the compounds of Fr from which the hull is built are copies of like elements' compounds, so a missing competing phase is likelier than usual.", "Without a U, the gap in r²SCAN+rVV10 of a compound with moments on an open d shell can be several times too narrow.", "r²SCAN+rVV10 can choose the wrong magnetic order, or give one to a crystal that really has none."], "structure": {"cell": {"a": 8.63, "b": 9.533, "c": 6.839, "beta": 97.97}, "sites": [["Fr", "2a", 0, 0, 0], ["V", "2b", 0, 0.3954, 0.5], ["P", "4c", 0.1968, 0.7532, 0.5808], ["S", "2b", 0, 0.8895, 0.5], ["S", "4c", 0.1276, 0.581, 0.7155], ["S", "4c", 0.1585, 0.3699, 0.2273], ["S", "4c", 0.1924, 0.2325, 0.6612]], "relaxed_in": "r²SCAN+rVV10", "starting_structure": "a guess, made by putting other elements into another crystal's structure, with its cell estimated from like compounds, by learned potentials and a fit to DFT's volumes"}, "values": {"filled_shells": {"V 3d": {"electrons_per_atom": 3.6, "centre_eV": -1.76, "lower_mark_eV": -5.2, "upper_mark_eV": -0.1}, "P 3p": {"electrons_per_atom": 2.8, "centre_eV": null, "lower_mark_eV": null, "upper_mark_eV": -4.5}, "S 3p": {"electrons_per_atom": 4.6, "centre_eV": -3.09, "lower_mark_eV": -6.7, "upper_mark_eV": -1.3}}, "shares_within_0.3_eV_of_the_valence_band_top_percent": {"V 3d": 63, "S 3p": 33, "P 3p": 1, "the rest": 3}, "shares_within_0.3_eV_of_the_conduction_band_bottom_percent": {"V 3d": 77, "S 3p": 19, "P 3p": 1, "the rest": 3}, "shares_of_the_highest_filled_state_percent": {"V 3d": 57, "S 3p": 39, "P 3p": 1, "the rest": 3}, "shares_of_the_lowest_empty_state_percent": {"V 3d": 79, "S 3p": 17, "P 3p": 1, "the rest": 4}}, "ground_state": {"method": "r²SCAN+rVV10", "program": "our DFT code", "energy_above_hull_meV_per_atom": 0, "magnetic_order": "antiferromagnetic"}, "notes_on_the_results": {"notes": ["Part of P 3p lies far down, among the s bands, which pull its lower mark down to −13.8 eV, and can pull its centre too, which comes out at −8.34 eV, so neither is given as a value."]}, "run_times": {"this_property": ["Our DFT code, r²SCAN+rVV10 single point with density of states (22 atoms, 60 k-points, 336-point k-mesh for the density of states, spin-polarised): 3.3 min on 16 vCPUs (Intel Xeon)."]}}